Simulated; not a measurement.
{"formula": "CsEuVS4", "space_group": "P2_1/m", "property": "magnetic ground state among collinear orders", "method": {"name": "r²SCAN+rVV10", "program": "dft", "known_error": "On compounds whose moments are Eu's in our tests, it told rightly whether a magnet has a net moment or is an antiferromagnet in 40 of 65, gave a net moment to 25 of the 51 antiferromagnets, and gave moments to all 6 that have no magnetic order. Its competing phases and elements may have used any of our builds. Put on one zero, their energies agreed within 0.13 meV per atom in nine of ten, but about one magnetic run in fifty ended in another state."}, "notes": ["The moments are spins alone, and a site's is that within a sphere whose radius is about 0.4 of its atom's shortest bond.", "r²SCAN can make the volume of a compound of divalent Eu 5% too small.", "r²SCAN puts europium's filled 4f states too high, so the real gap may be much wider than r²SCAN's."], "caution": "Some of these results are doubtful; see the notes after them.", "values": {"magnetic_order": "ferromagnetic", "kind_of_order_is_decided_in_this_method": false, "net_moment_μB_per_formula_unit": 7.0, "magnetisation_T": 0.42, "site_moments_μB": {"Eu": 6.68, "V": 0.23}, "list_of_orders": [{"order": "parallel spins", "energy_meV_per_magnetic_atom": 0}, {"order": "spins opposed in none of the Eu–Eu pairs at 4.38 Å, none at 6.50 Å, none at 6.68 Å and all at 8.88 Å", "energy_meV_per_magnetic_atom": 0.1}, {"order": "spins opposed in half of the Eu–Eu pairs at 4.38 Å, none at 6.50 Å, all at 6.68 Å and half at 8.88 Å", "energy_meV_per_magnetic_atom": 5.5}, {"order": "spins opposed in all of the Eu–Eu pairs at 4.38 Å, none at 6.50 Å, none at 6.68 Å and none at 8.88 Å", "energy_meV_per_magnetic_atom": 8.6}, {"order": "spins opposed in half of the Eu–Eu pairs at 4.38 Å, all at 6.50 Å, all at 6.68 Å and half at 8.88 Å", "energy_meV_per_magnetic_atom": 10.8}]}, "structure": {"cell": {"a": 6.5, "b": 6.682, "c": 9.459, "beta": 109.22}, "sites": [["Cs", "2e", 0.214, 0.25, 0.4315], ["Eu", "2e", 0.2705, 0.25, 0.9589], ["V", "2e", 0.6981, 0.25, 0.8253], ["S", "2e", 0.8934, 0.25, 0.0571], ["S", "2e", 0.8987, 0.25, 0.6847], ["S", "4f", 0.5174, 0.0045, 0.2163]], "relaxed_in": "r²SCAN+rVV10", "starting_structure": "a guess, made by putting other elements into another crystal's structure, and relaxing or resizing it with learned potentials"}, "ground_state": {"method": "r²SCAN+rVV10", "program": "dft", "energy_above_hull_meV_per_atom": 0}, "notes_on_the_results": {"notes": ["By their coarse meshes of k-points, the list's energies can be several meV off.", "Learned potentials relaxed some other structures of this formula and put them higher, and DFT didn't calculate them, so one may still be lower.", "The magnetic order is undecided, since the lowest states are too close to rank with confidence. One of them has opposed spins and no net moment, and the values are for another. The pairs that S bridges at over 140° are Eu–S–Eu at 6.50 Å (149°) and 6.68 Å (146°).", "This is the lowest state found from ten collinear starts. The list's distances and energies, per Eu, are from rougher runs with fewer k-points, on the structure relaxed from parallel spins. With the full k-points, and relaxed only where that promised a gain, the best other state lies 0.1 meV per Eu higher. The list leaves out further states, from +8.7 up."]}}